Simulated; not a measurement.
{"material": "C2/m Ta₂Te₃(20-1) on P2₁/c La₂Si₂O₇(001)", "family": "metals on semiconductors and insulators", "design": {"substrate": "La2Si2O7", "film": "Ta2Te3", "fit": 1}, "method": "One abrupt interface between two stoichiometric slabs in vacuum, at 0 K, with the film strained to the substrate. Indices are on the axes of each space group's standard setting. Each crystal was relaxed beforehand in r²SCAN+rVV10 in VASP. The learned potential PET-MAD ranked its faces and endings, and with D3 chose the arrangement, and but for magnetic metals and some other magnets set the film's thinning and inner displacements and each slab's far face, which DFT holds as they are. r²SCAN+rVV10 in our DFT code (PAW, 480 eV, dipole correction) relaxed up to 6 Å on each side of the interface, and the same atoms of each slab alone, for up to three pairs of endings. The values are those of the pair with the highest work of separation less the cost of its two cuts, which is the potential's less what the bare slabs gain in DFT. Band edges are those of the unstrained bulk crystals in HSE06, plus any spin–orbit shift from r²SCAN in VASP, lined up by the atoms' potentials in each slab's middle, and followed to the interface along any field there.", "check_against_measurements": {"summary": "The barriers were compared with published measurements on 249 pairs, whatever face was measured and with a pair's two barriers related by its measured gap, and were 0.45 eV off for electrons and 0.53 for holes (root mean square), with the largest misses on wide gaps. Their differences between two substrates under one metal beat predicting none, though for electrons only narrowly without the gaps of over 5 eV, but those between two metals on one substrate didn't: they were 0.44 eV off against 0.38, though 70% of those measured at 0.2 eV or more had the right sign. The works were compared with those of 62 pairs, mostly from liquid drops on ceramics or glass and then raised by 28% (the median by which the solid metals' calculated surface energies exceed their liquids' measured surface tensions), and were 0.76 J/m² too high on average, most of all on nitrides, SiC and diamond, and their differences were worse than predicting none (1.04 against 0.54 J/m²). The dipole is unchecked. Where two metals' barriers were calculated to differ by 0.65 eV or more, the measured difference was typically a third of that, so a ranking of metals is the calculation's, and may not hold in real contacts. The 25 electron barriers that were calculated at 0.6 eV or less, with 1.5 eV or more for holes, were 0.5 eV too low on average. About a fifth of the library was added after this comparison: most of its magnets, ordered alloys and semimetals, every crystal of over 24 atoms, and those with Pr, Nd or a noble gas. Eleven electron barriers with those metals, seven of them Cr's, were then 0.77 eV off, or 0.43 without Cr on BN, which was 2.2 eV too low. Three more were stopped unfinished.", "properties": {"electron barrier": {"bar": "missed, with an error in a change of substrate of 0.63 eV, against a bar of 0.40 and 1.31 for predicting no change", "least_change_taken_as_resolved": "0.65 eV"}, "hole barrier": {"bar": "missed, with an error in a change of substrate of 0.80 eV, against a bar of 0.40 and 1.71 for predicting no change", "least_change_taken_as_resolved": "0.8 eV"}}, "failed": {"a barrier's change between two metals on one substrate": "an error of 0.44 eV, against a bar of 0.40 and 0.38 for predicting no change", "work of separation": "an error in a change of 1.04 J/m², against a bar of 0.45 and 0.54 for predicting no change"}}, "known_limit": "Against measurements of liquid metals on crystals with a gap, this method's works of separation did worse than predicting no change. They are those of ideal, clean faces, and can be many times the measured ones, above all on diamond, SiC and nitrides.", "warnings": ["Only those faces of La₂Si₂O₇ that have small cells were tried, so it may have one of lower energy.", "Nothing tests how far the two crystals would react in time, or whether this interface could be grown. Other faces, endings or oxygen contents can give very different values."], "caution": "Some of these results are doubtful; see the notes after them.", "substrate": {"formula": "La2Si2O7", "space_group": "P2_1/c", "lattice_lengths_A": [5.424, 8.746, 14.177], "face": "(001)", "cells_in_the_ending": 1, "outer_planes_before_relaxing": "LaO₂, SiO at 0.9 Å, LaO₂ at 2.1 Å, O₂ at 2.4 Å", "on_the_relaxed_bare_face": "each element's outermost atom lies at a depth of 0.0 Å for O, 0.7 Å for La and 0.7 Å for Si", "hse06_gap_eV": 6.95, "r2scan_rvv10_gap_without_spin_orbit_coupling_eV": 5.57, "spin_orbit_coupling_included": true, "bare_ionisation_energy_eV": 7.89, "bare_electron_affinity_eV": 0.94}, "film": {"formula": "Ta2Te3", "space_group": "C2/m", "lattice_lengths_A": [14.65, 3.519, 12.299], "face": "(20-1)", "cells_in_the_ending": 1, "outer_planes_before_relaxing": "Te, Te₂ at 0.8 Å, Ta at 1.9 Å, Ta at 2.3 Å", "on_the_relaxed_bare_face": "each element's outermost atom lies at a depth of 0.0 Å for Te and 2.0 Å for Ta", "note": "The lattice lengths are the unstrained crystal's, and the bare levels the strained film's.", "bare_work_function_eV": 4.81}, "fit": "4 cells of Ta₂Te₃(20-1) on 3 of La₂Si₂O₇(001), with [112] along [110], in 142.3 Å² and 278 atoms; the film is strained by +1.6% and −3.1% in the plane and +0.7% along its normal", "values": {"electron_barrier_eV": 4.66, "hole_barrier_eV": 2.29, "work_of_separation_J_per_m2": 0.25, "shortest_distance_across_A": 2.7, "interface_dipole_eV": -0.8}, "standard_errors": {"work_of_separation_J_per_m2": 0.03, "electron_barrier_eV": 0.28, "hole_barrier_eV": 0.28, "interface_dipole_eV": 0.42, "shortest_distance_across_A": 0.13}, "definitions": {"electron_barrier_eV": "The substrate's conduction edge less the Fermi level.", "hole_barrier_eV": "The Fermi level less the substrate's valence edge.", "work_of_separation_J_per_m2": "The energy to part the interface into two relaxed slabs, with the film still strained.", "shortest_distance_across_A": "The shortest distance between an atom of the substrate and one of the film.", "interface_dipole_eV": "How far joining raises the film's levels against the substrate's, from where a common vacuum level puts them.", "standard_errors": "Rough allowances for tied endings, a field in a slab, charge in r²SCAN's bands or a semimetal's gap on the k-mesh. They aren't statistical, and leave out the method's own error."}, "search": ["the learned potential PET-MAD, with D3's dispersion, relaxed 32 placings of 2 pairs of endings, and has a work of separation of 0.40 J/m² for this one", "La₂Si₂O₇ ends, before relaxing and in one cell of its face, in LaO₂, SiO at 0.9 Å, LaO₂ at 2.1 Å, O₂ at 2.4 Å", "Ta₂Te₃ ends, before relaxing and in one cell of its face, in Te, Te₂ at 0.8 Å, Ta at 1.9 Å, Ta at 2.3 Å"], "other_endings": ["in the same DFT with La₂Si₂O₇ ending in LaO, O at 0.4 Å, SiO at 1.2 Å, LaO₂ at 2.4 Å, which ranks 0.06 J/m² behind: electron barrier 5.21 eV, hole barrier 1.74 eV, dipole +0.03 eV and work of separation 0.30 J/m², with a bare ionisation energy of 6.51 eV for La₂Si₂O₇ and Te–O nearest across (its joined cell's furthest atom, of La, moved 0.57 Å)", "another pair of endings ties with the first, in this ranking or in the potential's alone, so its values could have come first"], "bonding": "shortest distance across 2.70 Å (Te–O, the film's atom first); contacts within 1.17 times their covalent radii and 0.7 Å of both atoms' shortest: Te–La 2.8 per nm² at 3.40–3.60 Å", "structure": {"cell_A": [[5.424, 8.746, 0.0], [-10.849, 8.746, 0.0], [0.0, 0.0, 48.0]], "symbols": "O O La Si O O La O O O Si Si O O O La O O Si La O O O O La Si O O La O O O Si Si O O O La O O Si La O O O O La Si O O La O O O Si Si O O O La O O Si La O O O O La Si O O La O O O Si Si O O O La O O Si La O O O O La Si O O La O O O Si Si O O O La O O Si La O O O O La Si O O La O O O Si Si O O O La O O Si La O O O O La Si O O La O O O Si Si O O O La O O Si La O O O O La Si O O La O O O Si Si O O O La O O Si La O O O O La Si O O La O O O Si Si O O O La O O Si La O O Te Te Te Ta Ta Ta Ta Te Te Te Te Te Te Ta Ta Ta Ta Te Te Te Te Te Te Ta Ta Ta Ta Te Te Te Te Te Te Ta Ta Ta Ta Te Te Te Te Te Te Ta Ta Ta Ta Te Te Te Te Te Te Ta Ta Ta Ta Te Te Te Te Te Te Ta Ta Ta Ta Te Te Te Te Te Te Ta Ta Ta Ta Te Te Te", "substrate_atoms": 198, "positions_from_the_learned_potential_A": [[-4.88, 12.67, 7.64], [-1.93, 12.0, 7.02], [-3.74, 10.9, 7.56], [-1.02, 12.96, 7.96], [-6.8, 5.78, 8.0], [-4.18, 15.73, 9.17], [-6.53, 7.54, 9.25], [-5.33, 9.98, 9.23], [-1.27, 12.36, 9.51], [-2.48, 9.98, 9.47], [-1.14, 10.81, 9.93], [-3.95, 15.38, 10.71], [-8.0, 7.35, 11.21], [-4.01, 13.82, 11.18], [-5.2, 16.19, 11.44], [-3.96, 9.67, 11.48], [-0.9, 10.66, 11.52], [-3.46, 11.62, 12.61], [-3.85, 13.18, 12.67], [-6.65, 7.08, 13.36], [-2.62, 13.85, 13.49], [-5.21, 13.41, 13.55], [-2.7, 9.04, 13.65], [-5.29, 9.48, 13.72], [-1.26, 11.45, 13.84], [-4.05, 8.81, 14.53], [-4.44, 15.99, 14.59], [-7.07, 6.43, 15.66], [-3.93, 14.06, 15.71], [-2.65, 11.84, 15.85], [-3.88, 9.43, 16.02], [-5.24, 11.76, 16.11], [-3.88, 10.97, 16.53], [-6.78, 6.52, 17.24], [-5.42, 14.47, 17.67], [-6.78, 8.06, 17.75], [-2.58, 14.39, 17.92], [-1.31, 12.17, 18.06], [-3.59, 11.06, 18.11], [-0.79, 10.25, 19.18], [-6.61, 8.68, 19.24], [-3.98, 14.79, 19.93], [-5.38, 16.76, 20.06], [-7.96, 8.45, 20.12], [-0.03, 12.82, 20.22], [-2.62, 12.38, 20.28], [-4.01, 10.42, 20.41], [-1.38, 13.02, 21.13], [-7.15, 5.85, 21.21], [-4.31, 15.58, 22.21], [-6.72, 7.82, 22.29], [-5.48, 10.06, 22.31], [-1.2, 12.37, 22.6], [-2.64, 10.14, 22.54], [-1.25, 10.82, 23.08], [-4.1, 15.35, 23.8], [-8.17, 7.4, 24.29], [-4.1, 13.77, 24.12], [-5.34, 16.18, 24.5], [-4.12, 9.84, 24.46], [-1.03, 10.4, 24.6], [-3.87, 11.6, 25.66], [-4.19, 13.16, 25.68], [-6.74, 6.54, 26.15], [-3.08, 14.02, 26.47], [-5.67, 13.52, 26.22], [0.54, 3.92, 7.64], [-7.35, 12.0, 7.02], [-9.16, 10.9, 7.56], [-6.44, 12.96, 7.96], [-6.8, 14.52, 8.0], [1.25, 6.98, 9.17], [4.32, 7.54, 9.25], [0.1, 1.23, 9.23], [-6.7, 12.36, 9.51], [-7.91, 9.98, 9.47], [-6.56, 10.81, 9.93], [1.47, 6.64, 10.71], [2.85, 7.35, 11.21], [1.41, 5.08, 11.18], [0.22, 7.45, 11.44], [-9.38, 9.67, 11.48], [-6.32, 10.66, 11.52], [-8.88, 11.62, 12.61], [1.58, 4.43, 12.67], [4.2, 7.08, 13.36], [2.81, 5.11, 13.49], [0.22, 4.67, 13.55], [-8.12, 9.04, 13.65], [0.14, 0.74, 13.72], [-6.68, 11.45, 13.84], [-9.48, 8.81, 14.53], [0.98, 7.25, 14.59], [3.78, 6.43, 15.66], [1.49, 5.32, 15.71], [-8.08, 11.84, 15.85], [-9.31, 9.43, 16.02], [0.18, 3.02, 16.11], [-9.3, 10.97, 16.53], [-6.78, 15.27, 17.24], [0.01, 5.73, 17.67], [4.07, 8.06, 17.75], [2.84, 5.65, 17.92], [-6.73, 12.17, 18.06], [-9.02, 11.06, 18.11], [-6.22, 10.25, 19.18], [4.24, 8.68, 19.24], [1.44, 6.04, 19.93], [0.05, 8.01, 20.06], [2.88, 8.45, 20.12], [-5.46, 12.82, 20.22], [-8.05, 12.38, 20.28], [-9.44, 10.42, 20.41], [-6.81, 13.03, 21.12], [-7.17, 14.6, 21.19], [1.07, 6.78, 22.22], [4.16, 7.79, 22.32], [-0.03, 1.26, 22.33], [-6.68, 12.39, 22.61], [-8.12, 10.12, 22.56], [-6.74, 10.83, 23.07], [1.3, 6.59, 23.81], [2.65, 7.41, 24.27], [1.37, 5.02, 24.2], [0.07, 7.42, 24.52], [-9.56, 9.84, 24.57], [-6.53, 10.42, 24.6], [1.45, 2.9, 25.78], [1.08, 4.46, 25.76], [3.91, 6.51, 26.25], [2.01, 5.43, 26.67], [-0.47, 4.79, 26.09], [0.54, 12.67, 7.64], [-1.93, 3.25, 7.02], [1.68, 10.9, 7.56], [-1.02, 4.22, 7.96], [-1.37, 5.78, 8.0], [-4.18, 6.98, 9.17], [-1.11, 7.54, 9.25], [0.1, 9.98, 9.23], [-1.27, 3.62, 9.51], [2.94, 9.98, 9.47], [-1.14, 2.06, 9.93], [-3.95, 6.64, 10.71], [-2.57, 7.35, 11.21], [-4.01, 5.08, 11.18], [-5.2, 7.45, 11.44], [1.46, 9.67, 11.48], [-0.9, 1.91, 11.52], [-3.46, 2.87, 12.61], [-3.85, 4.43, 12.67], [-1.22, 7.08, 13.36], [-2.62, 5.11, 13.49], [-5.21, 4.67, 13.55], [2.73, 9.04, 13.65], [0.14, 9.48, 13.72], [-1.26, 2.7, 13.84], [1.37, 8.81, 14.53], [-4.44, 7.25, 14.59], [-1.64, 6.43, 15.66], [-3.93, 5.32, 15.71], [-2.65, 3.1, 15.85], [1.54, 9.43, 16.02], [0.18, 11.76, 16.11], [1.55, 10.97, 16.53], [-1.36, 6.52, 17.24], [-5.42, 5.73, 17.67], [-1.35, 8.06, 17.75], [-2.58, 5.65, 17.92], [-1.31, 3.43, 18.06], [1.83, 11.06, 18.11], [-0.79, 1.5, 19.18], [-1.18, 8.68, 19.24], [-3.98, 6.04, 19.93], [-5.38, 8.01, 20.06], [-2.54, 8.45, 20.12], [-0.03, 4.08, 20.22], [-2.62, 3.64, 20.28], [1.41, 10.42, 20.41], [-1.38, 4.28, 21.13], [-1.75, 5.84, 21.2], [-4.19, 7.06, 22.14], [-1.27, 7.8, 22.29], [-0.01, 10.01, 22.33], [-1.22, 3.61, 22.6], [2.76, 10.09, 22.56], [-1.28, 2.05, 23.08], [-4.01, 6.74, 23.71], [-2.73, 7.58, 24.31], [-3.81, 5.16, 23.91], [-5.31, 7.47, 24.4], [1.32, 9.82, 24.56], [-1.05, 1.64, 24.6], [-3.72, 3.02, 25.42], [-4.2, 4.54, 25.41], [-1.52, 6.64, 26.27], [-3.49, 5.57, 26.45], [-5.8, 4.72, 25.55], [-1.26, 5.09, 40.98], [-0.44, 8.64, 40.21], [0.45, 12.26, 40.12], [-3.22, 5.46, 39.01], [-0.18, 6.25, 38.66], [-0.99, 10.67, 38.29], [-3.35, 2.72, 37.96], [-1.61, 4.66, 36.86], [-0.72, 8.29, 36.75], [0.12, 11.85, 36.01], [-2.39, 6.49, 33.58], [-1.57, 10.02, 32.85], [-3.35, 2.71, 32.74], [-1.6, 4.66, 31.64], [-1.27, 7.65, 31.31], [0.6, 9.9, 30.92], [-4.43, 4.09, 30.6], [-2.72, 6.05, 29.49], [0.88, 7.51, 29.35], [1.69, 11.04, 28.6], [-3.97, 7.28, 40.98], [-3.16, 10.82, 40.21], [-2.26, 14.45, 40.12], [-5.93, 7.65, 39.01], [-2.89, 8.44, 38.66], [-3.7, 12.86, 38.29], [-6.07, 4.91, 37.96], [-4.33, 6.85, 36.86], [-3.43, 10.48, 36.75], [-2.59, 14.03, 36.01], [-5.1, 8.67, 33.58], [-4.27, 12.23, 32.87], [-6.06, 4.9, 32.73], [-4.34, 6.87, 31.62], [-4.04, 9.85, 31.28], [-2.12, 12.06, 30.95], [-7.18, 6.32, 30.61], [-5.46, 8.25, 29.43], [-1.86, 9.65, 29.37], [-1.01, 13.17, 28.71], [-6.68, 9.46, 40.98], [-5.87, 13.01, 40.21], [-4.97, 16.63, 40.12], [-8.64, 9.83, 39.01], [-5.6, 10.63, 38.66], [-6.42, 15.05, 38.29], [-8.78, 7.09, 37.96], [-7.04, 9.03, 36.86], [-6.14, 12.66, 36.75], [-5.31, 16.22, 36.01], [-7.82, 10.86, 33.58], [-6.98, 14.43, 32.86], [-8.78, 7.12, 32.76], [-7.05, 9.06, 31.61], [-6.7, 12.02, 31.31], [-4.8, 14.27, 30.96], [-9.9, 8.57, 30.67], [-8.15, 10.47, 29.46], [-4.53, 11.91, 29.38], [-3.75, 15.5, 28.71], [1.45, 2.9, 40.98], [2.27, 6.45, 40.21], [3.17, 10.07, 40.12], [-0.5, 3.27, 39.01], [-8.31, 12.81, 38.66], [1.72, 8.49, 38.29], [-0.64, 0.54, 37.96], [1.1, 2.47, 36.86], [1.99, 6.1, 36.75], [2.83, 9.66, 36.01], [0.32, 4.3, 33.58], [1.17, 7.87, 32.83], [-0.7, 0.58, 32.76], [1.1, 2.51, 31.62], [1.42, 5.48, 31.29], [3.34, 7.72, 30.9], [-1.76, 1.97, 30.56], [0.01, 3.89, 29.45], [-7.23, 14.07, 29.43], [4.5, 8.95, 28.6]], "relaxed_positions_A": [[-4.88, 12.67, 7.64], [-1.93, 12.0, 7.02], [-3.74, 10.9, 7.56], [-1.02, 12.96, 7.96], [-6.8, 5.78, 8.0], [-4.18, 15.73, 9.17], [-6.53, 7.54, 9.25], [-5.33, 9.98, 9.23], [-1.27, 12.36, 9.51], [-2.48, 9.98, 9.47], [-1.14, 10.81, 9.93], [-3.95, 15.38, 10.71], [-8.0, 7.35, 11.21], [-4.01, 13.82, 11.18], [-5.2, 16.19, 11.44], [-3.96, 9.67, 11.48], [-0.9, 10.66, 11.52], [-3.46, 11.62, 12.61], [-3.85, 13.18, 12.67], [-6.65, 7.08, 13.36], [-2.62, 13.85, 13.49], [-5.21, 13.41, 13.55], [-2.7, 9.04, 13.65], [-5.29, 9.48, 13.72], [-1.26, 11.45, 13.84], [-4.05, 8.81, 14.53], [-4.44, 15.99, 14.59], [-7.07, 6.43, 15.66], [-3.93, 14.06, 15.71], [-2.65, 11.84, 15.85], [-3.88, 9.43, 16.02], [-5.24, 11.76, 16.11], [-3.88, 10.97, 16.53], [-6.78, 6.52, 17.24], [-5.42, 14.47, 17.67], [-6.78, 8.06, 17.75], [-2.58, 14.39, 17.92], [-1.31, 12.17, 18.06], [-3.59, 11.06, 18.11], [-0.79, 10.25, 19.18], [-6.61, 8.68, 19.24], [-3.98, 14.79, 19.93], [-5.38, 16.76, 20.06], [-7.96, 8.45, 20.12], [-0.03, 12.82, 20.22], [-2.62, 12.38, 20.28], [-4.01, 10.42, 20.41], [-1.38, 13.03, 21.12], [-7.16, 5.85, 21.22], [-4.35, 15.51, 22.27], [-6.71, 7.83, 22.27], [-5.47, 10.06, 22.34], [-1.2, 12.38, 22.61], [-2.65, 10.15, 22.57], [-1.26, 10.83, 23.09], [-4.11, 15.35, 23.86], [-8.18, 7.41, 24.32], [-4.08, 13.79, 24.3], [-5.34, 16.2, 24.55], [-4.12, 9.9, 24.5], [-1.02, 10.44, 24.63], [-3.86, 11.6, 25.83], [-4.17, 13.17, 25.85], [-6.74, 6.54, 26.12], [-3.07, 14.01, 26.69], [-5.64, 13.55, 26.42], [0.54, 3.92, 7.64], [-7.35, 12.0, 7.02], [-9.16, 10.9, 7.56], [-6.44, 12.96, 7.96], [-6.8, 14.52, 8.0], [1.25, 6.98, 9.17], [4.32, 7.54, 9.25], [0.1, 1.23, 9.23], [-6.7, 12.36, 9.51], [-7.91, 9.98, 9.47], [-6.56, 10.81, 9.93], [1.47, 6.64, 10.71], [2.85, 7.35, 11.21], [1.41, 5.08, 11.18], [0.22, 7.45, 11.44], [-9.38, 9.67, 11.48], [-6.32, 10.66, 11.52], [-8.88, 11.62, 12.61], [1.58, 4.43, 12.67], [4.2, 7.08, 13.36], [2.81, 5.11, 13.49], [0.22, 4.67, 13.55], [-8.12, 9.04, 13.65], [0.14, 0.74, 13.72], [-6.68, 11.45, 13.84], [-9.48, 8.81, 14.53], [0.98, 7.25, 14.59], [3.78, 6.43, 15.66], [1.49, 5.32, 15.71], [-8.08, 11.84, 15.85], [-9.31, 9.43, 16.02], [0.18, 3.02, 16.11], [-9.3, 10.97, 16.53], [-6.78, 15.27, 17.24], [0.01, 5.73, 17.67], [4.07, 8.06, 17.75], [2.84, 5.65, 17.92], [-6.73, 12.17, 18.06], [-9.02, 11.06, 18.11], [-6.22, 10.25, 19.18], [4.24, 8.68, 19.24], [1.44, 6.04, 19.93], [0.05, 8.01, 20.06], [2.88, 8.45, 20.12], [-5.46, 12.82, 20.22], [-8.05, 12.38, 20.28], [-9.44, 10.42, 20.41], [-6.81, 13.04, 21.12], [-7.18, 14.6, 21.2], [1.01, 6.72, 22.25], [4.17, 7.8, 22.29], [-0.03, 1.27, 22.36], [-6.68, 12.41, 22.62], [-8.11, 10.12, 22.59], [-6.73, 10.85, 23.09], [1.27, 6.56, 23.83], [2.63, 7.37, 24.27], [1.32, 5.0, 24.3], [0.05, 7.42, 24.56], [-9.56, 9.88, 24.58], [-6.5, 10.49, 24.63], [1.46, 2.89, 25.91], [1.08, 4.45, 25.86], [3.9, 6.5, 26.21], [2.03, 5.43, 26.75], [-0.47, 4.78, 26.25], [0.54, 12.67, 7.64], [-1.93, 3.25, 7.02], [1.68, 10.9, 7.56], [-1.02, 4.22, 7.96], [-1.37, 5.78, 8.0], [-4.18, 6.98, 9.17], [-1.11, 7.54, 9.25], [0.1, 9.98, 9.23], [-1.27, 3.62, 9.51], [2.94, 9.98, 9.47], [-1.14, 2.06, 9.93], [-3.95, 6.64, 10.71], [-2.57, 7.35, 11.21], [-4.01, 5.08, 11.18], [-5.2, 7.45, 11.44], [1.46, 9.67, 11.48], [-0.9, 1.91, 11.52], [-3.46, 2.87, 12.61], [-3.85, 4.43, 12.67], [-1.22, 7.08, 13.36], [-2.62, 5.11, 13.49], [-5.21, 4.67, 13.55], [2.73, 9.04, 13.65], [0.14, 9.48, 13.72], [-1.26, 2.7, 13.84], [1.37, 8.81, 14.53], [-4.44, 7.25, 14.59], [-1.64, 6.43, 15.66], [-3.93, 5.32, 15.71], [-2.65, 3.1, 15.85], [1.54, 9.43, 16.02], [0.18, 11.76, 16.11], [1.55, 10.97, 16.53], [-1.36, 6.52, 17.24], [-5.42, 5.73, 17.67], [-1.35, 8.06, 17.75], [-2.58, 5.65, 17.92], [-1.31, 3.43, 18.06], [1.83, 11.06, 18.11], [-0.79, 1.5, 19.18], [-1.18, 8.68, 19.24], [-3.98, 6.04, 19.93], [-5.38, 8.01, 20.06], [-2.54, 8.45, 20.12], [-0.03, 4.08, 20.22], [-2.62, 3.64, 20.28], [1.41, 10.42, 20.41], [-1.38, 4.28, 21.12], [-1.77, 5.84, 21.21], [-4.25, 7.0, 22.16], [-1.28, 7.82, 22.26], [-0.01, 10.02, 22.35], [-1.23, 3.62, 22.61], [2.76, 10.09, 22.59], [-1.28, 2.07, 23.09], [-4.03, 6.73, 23.73], [-2.75, 7.59, 24.3], [-3.79, 5.16, 24.01], [-5.31, 7.48, 24.43], [1.3, 9.83, 24.53], [-1.04, 1.7, 24.63], [-3.76, 3.0, 25.55], [-4.25, 4.52, 25.48], [-1.58, 6.6, 26.2], [-3.59, 5.58, 26.55], [-5.85, 4.69, 25.55], [-1.26, 5.11, 41.08], [-0.44, 8.66, 40.3], [0.45, 12.28, 40.22], [-3.22, 5.48, 39.11], [-0.18, 6.27, 38.76], [-0.99, 10.69, 38.38], [-3.35, 2.74, 38.06], [-1.61, 4.68, 36.95], [-0.72, 8.31, 36.84], [0.12, 11.87, 36.11], [-2.39, 6.5, 33.68], [-1.59, 10.06, 32.95], [-3.38, 2.78, 32.9], [-1.59, 4.7, 31.72], [-1.31, 7.69, 31.42], [0.65, 9.95, 31.07], [-4.48, 4.15, 30.77], [-2.7, 6.1, 29.59], [0.89, 7.57, 29.5], [1.7, 11.12, 28.77], [-3.97, 7.3, 41.08], [-3.16, 10.84, 40.3], [-2.26, 14.47, 40.22], [-5.93, 7.67, 39.11], [-2.89, 8.46, 38.76], [-3.7, 12.88, 38.38], [-6.07, 4.93, 38.06], [-4.33, 6.86, 36.95], [-3.43, 10.49, 36.84], [-2.59, 14.05, 36.11], [-5.1, 8.69, 33.68], [-4.29, 12.26, 32.97], [-6.1, 4.97, 32.87], [-4.32, 6.91, 31.69], [-4.06, 9.89, 31.4], [-2.09, 12.13, 31.08], [-7.23, 6.36, 30.74], [-5.41, 8.3, 29.53], [-1.83, 9.74, 29.52], [-1.0, 13.24, 28.82], [-6.68, 9.48, 41.08], [-5.87, 13.03, 40.3], [-4.97, 16.65, 40.22], [-8.64, 9.85, 39.11], [-5.6, 10.64, 38.76], [-6.42, 15.06, 38.38], [-8.78, 7.11, 38.06], [-7.04, 9.05, 36.95], [-6.14, 12.68, 36.84], [-5.31, 16.24, 36.11], [-7.82, 10.88, 33.68], [-6.99, 14.45, 32.97], [-8.79, 7.17, 32.9], [-7.02, 9.1, 31.68], [-6.75, 12.07, 31.42], [-4.77, 14.33, 31.07], [-9.95, 8.58, 30.82], [-8.14, 10.51, 29.55], [-4.54, 11.96, 29.5], [-3.76, 15.54, 28.8], [1.45, 2.92, 41.08], [2.27, 6.47, 40.3], [3.17, 10.09, 40.22], [-0.5, 3.29, 39.11], [-8.31, 12.83, 38.76], [1.72, 8.51, 38.38], [-0.64, 0.55, 38.06], [1.1, 2.49, 36.95], [1.99, 6.12, 36.84], [2.83, 9.68, 36.11], [0.32, 4.32, 33.68], [1.14, 7.88, 32.95], [-0.69, 0.62, 32.92], [1.12, 2.54, 31.7], [1.4, 5.51, 31.41], [3.37, 7.77, 31.07], [-1.79, 1.99, 30.75], [0.01, 3.94, 29.56], [-7.23, 14.13, 29.55], [4.46, 8.98, 28.76]], "largest_force_eV_per_A": 0.052}, "notes_on_the_results": {"warnings": ["The joined cell has rearranged, moving an atom of O in La₂Si₂O₇ by 1.3 Å, and another search could end elsewhere.", "Alone, the slab of La₂Si₂O₇ has rearranged, moving an atom of La by 2.4 Å. Its bare levels are that slab's, and the work is measured against it."]}, "run_times": ["structure search with the learned potential PET-MAD and D3 (278 atoms): 760 s on 16 vCPUs (Intel Xeon).", "r²SCAN+rVV10 potentials and edges of a bulk crystal in our DFT code (44 atoms): 11 s on 16 vCPUs (AMD EPYC).", "HSE06 band edges of a bulk crystal in our DFT code (44 atoms): 19 s on 60 vCPUs (AMD EPYC).", "r²SCAN+rVV10 relaxation of a slab in our DFT code, 5 runs (80 to 278 atoms): 280 to 3,705 s each on 16 vCPUs (Intel Xeon).", "r²SCAN+rVV10 single point of a slab in our DFT code, 2 runs (278 atoms): 267 to 582 s each on 60 vCPUs (AMD EPYC, Intel Xeon).", "r²SCAN+rVV10 single point of a slab in our DFT code, 3 runs (80 to 198 atoms): 145 to 492 s each on 16 vCPUs (Intel Xeon)."]}